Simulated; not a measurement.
{"subject": "a clean grain boundary", "material": "TaC (rock salt)", "boundary": "Σ59 (7-13)[11-2] symmetric tilt boundary", "method": "Plane-wave PAW DFT in our DFT code, at 0 K, without vibrations or spin–orbit coupling. The cell is a periodic bicrystal of 88 atoms, with two equivalent boundaries about 13 Å apart. r²SCAN relaxed its atoms (to 0.01 eV/Å, from a shaken start in place of the program's test for saddles) and its third vector, with the other two held at r²SCAN's bulk lattice. The boundary's energy is the bicrystal's excess over the perfect crystal, on the same k-points in the plane. The work of separation is the energy to part one boundary into two faces in the same repeat, so it has no plastic work and no larger reconstruction. The faces are as the cut leaves them, and may keep part of the boundary. r²SCAN relaxed the faces on a coarser mesh, and their energy is on the bicrystal's. The values in PBEsol and RPBE are single points on r²SCAN's structures, scaled evenly to each method's own bulk volume. The bicrystal's mesh has 84 k-points, a Gaussian smearing of 0.15 eV is extrapolated to none, and the smooth cutoff's middle is 450 eV in r²SCAN, 450 eV in PBEsol and 450 eV in RPBE. The search for lower electronic states was on for these energies.", "search": "Potentials only proposed the structures. 771 trials, many with annealing, varied the grains' slide and the boundary's number of atoms, in repeats of up to 2 coincidence cells, at the crystal's own composition. Most ran on the learned potential NEP89, and the learned potential PET-MAD ranked the best. The first two searches, which were independent, ended on the same energy. r²SCAN relaxed 4 candidates, and this is the lowest that ended soundly, or the simplest within 0.003 J/m² plus 0.7% of it. The cut is the weakest that the potential found among 74 flat and wavy ones.", "lab_check": "Our energies of conducting compounds' boundaries have no lab check, as we found no usable measurement.", "our_tests": "These are of samples from all our crystals. Of 62 boundaries searched again, about three times as long and from other seeds, 4 fell by 3 to 5% in energy and no other by over 1%. In 30, grains 1.7 times as thick changed the energy by 1.3% on average (at most 6.5%), and the excess volume by 0.03 Å (10% of its mean). Relaxing 13 again, with no symmetry and the program's own tolerances and test for saddles, left 12 within 0.5%, while one grain of the other transformed. On six, VASP's r²SCAN was within 3% of our DFT code's in the work of separation, and in the energy within 4%, or 0.003 J/m² for a twin of 0.02.", "doubts": ["Its work of separation is an upper bound, as a larger repeat or a further search may find a weaker cut."], "geometry": {"relation": "The upper grain is the lower one turned by 180° about the boundary's normal.", "disorientation_deg": 46.0, "lower_grain's_directions": {"x": "[11-2]", "y": "[-1 17 8]"}, "r²SCAN_lattice_constants_A": [4.462, 4.462, 4.462], "in_series": ["symmetric tilt about [11-2], at 85.1° (the tilt angle, which is 0° on (1-10))"]}, "boundary_energy_J_m2": {"r²SCAN": 2.352, "PBEsol": 2.463, "RPBE": 2.148}, "work_of_separation_J_m2": {"r²SCAN": 3.05, "PBEsol": 3.44, "RPBE": 2.48}, "agreement": "The methods agree on the sign of the boundary's energy, and span 13% of r²SCAN's value. The methods agree on the sign of the work of separation, and span 31% of r²SCAN's value.", "r²SCAN_plain_faces": {"about": "r²SCAN relaxed the perfect crystal's slab, 14 Å thick or more and in its smallest repeat, at the flat cut on this plane that the potential found weakest. Where the grains' planes differ, it's the mean of their two slabs. The work to those faces is the work of that cleaving less the boundary's energy.", "work_of_cleaving_the_perfect_crystal_J_m2": 5.42, "work_of_separation_to_those_faces_J_m2": 3.07}, "r²SCAN_form": {"about": "A bond joins unlike atoms within 2.79 Å, so any between like atoms go uncounted. An atom is disturbed if its nearest shells, of twelve or more atoms, lie, as a root mean square, over a tenth of the shortest bond from their places in either grain. A hole's radius is the distance from its middle to the nearest nucleus. Counts are for one boundary.", "excess_volume_A3_per_A2": 0.49, "repeat_in_coincidence_cells": 1, "repeat's_area_A2": 38.2, "the_boundary's_plane_is": "a mirror", "disturbed_atoms_per_nm2": 49.7, "net_bonds_missing_per_nm2": 15.7, "bonds_cut_in_separation_per_nm2": 15.7, "shortest_distances_A": {"bicrystal": {"C–C": 1.49, "C–Ta": 2.07, "Ta–Ta": 2.75}, "bulk": {"C–C": 3.16, "C–Ta": 2.23, "Ta–Ta": 3.16}}, "roomiest_hole's_radius_A": {"bicrystal": 2.28, "bulk": 1.93}}, "r²SCAN_sites": {"about": "The 12 most disturbed of the boundary's unlike sites, and then the bulk's.", "columns": ["element", "height_over_the_boundary_A", "in_each_repeat", "bonds", "shortest_bond_A", "mean_bond_A", "voronoi_volume_A3", "bader_charge_e"], "rows": [["Ta", 0.0, 1, 5, 2.12, 2.18, 13.7, 1.66], ["Ta", 0.0, 1, 5, 2.12, 2.23, 13.4, 1.98], ["C", 0.0, 1, 6, 2.12, 2.35, 13.5, -1.86], ["C", 0.74, 2, 5, 2.21, 2.3, 10.6, -1.38], ["Ta", 1.37, 2, 5, 2.07, 2.22, 12.1, 1.62], ["C", 1.43, 2, 5, 2.12, 2.18, 12.3, -1.82], ["Ta", 1.8, 2, 5, 2.12, 2.2, 13.5, 1.77], ["C", 1.95, 2, 6, 2.13, 2.22, 11.0, -2.04], ["Ta", 2.28, 2, 6, 2.18, 2.28, 11.7, 1.96], ["C", 2.51, 2, 5, 2.15, 2.2, 12.1, -1.93], ["Ta", 3.44, 2, 6, 2.15, 2.24, 11.2, 1.93], ["Ta", 2.79, 2, 6, 2.18, 2.24, 11.2, 2.02], ["Ta", "bulk", null, 6, 2.23, 2.23, 11.1, 2.01], ["C", "bulk", null, 6, 2.23, 2.23, 11.1, -2.01]]}, "r²SCAN_other_forms": [{"repeat_in_coincidence_cells": 2, "boundary_energy_J_m2": 2.418, "excess_volume_A3_per_A2": 0.58}, {"repeat_in_coincidence_cells": 1, "boundary_energy_J_m2": 2.445, "excess_volume_A3_per_A2": 0.73}], "r²SCAN_structure": {"about": "The relaxed bicrystal, in Cartesian Å. One boundary lies at z = 13.27, and the other at about 0.", "cell": [[5.465, 0.0, 0.0], [0.911, 6.996, 0.0], [0.0, 0.0, 26.531]], "atoms": ["C 3.93 5.91 0.00", "Ta 2.73 4.03 0.00", "Ta 4.03 0.77 0.00", "C 2.26 1.87 0.74", "Ta 2.23 6.75 1.37", "C 1.35 4.78 1.43", "Ta 0.47 2.86 1.80", "C 5.00 0.77 1.95", "Ta 5.02 5.69 2.28", "C 4.10 3.72 2.51", "Ta 3.23 1.74 2.79", "C 3.21 6.70 3.19", "Ta 2.38 4.63 3.44", "C 1.37 2.65 3.70", "Ta 0.41 0.65 4.03", "C 5.92 5.62 4.30", "Ta 5.03 3.63 4.63", "C 4.09 1.60 4.88", "Ta 4.05 6.59 5.15", "C 3.19 4.57 5.50", "Ta 2.28 2.55 5.72", "C 1.36 0.54 6.06", "Ta 1.35 5.52 6.33", "C 0.46 3.50 6.63", "Ta 5.03 1.48 6.94", "C 5.02 6.46 7.20", "Ta 4.09 4.44 7.55", "C 3.18 2.43 7.76", "Ta 2.33 0.41 8.12", "C 2.28 5.39 8.39", "Ta 1.34 3.37 8.63", "C 0.45 1.37 8.97", "Ta 5.96 6.35 9.23", "C 5.00 4.34 9.56", "Ta 3.99 2.37 9.82", "C 3.17 0.30 10.07", "Ta 3.14 5.26 10.47", "C 2.28 3.27 10.75", "Ta 1.36 1.30 10.98", "C 1.38 6.23 11.31", "Ta 5.90 4.14 11.47", "C 5.02 2.21 11.83", "Ta 4.15 0.25 11.89", "C 4.11 5.13 12.52", "C 2.45 1.09 13.27", "Ta 3.64 2.97 13.27", "Ta 2.34 6.23 13.27", "C 4.11 5.13 14.01", "Ta 4.15 0.25 14.64", "C 5.02 2.21 14.70", "Ta 5.90 4.14 15.06", "C 1.38 6.23 15.22", "Ta 1.36 1.30 15.55", "C 2.28 3.27 15.78", "Ta 3.14 5.26 16.06", "C 3.17 0.30 16.46", "Ta 3.99 2.37 16.71", "C 5.00 4.34 16.97", "Ta 5.96 6.35 17.30", "C 0.45 1.37 17.56", "Ta 1.34 3.37 17.90", "C 2.28 5.39 18.14", "Ta 2.33 0.41 18.41", "C 3.18 2.43 18.77", "Ta 4.09 4.44 18.98", "C 5.02 6.46 19.33", "Ta 5.03 1.48 19.59", "C 0.46 3.50 19.90", "Ta 1.35 5.52 20.20", "C 1.36 0.54 20.47", "Ta 2.28 2.55 20.81", "C 3.19 4.57 21.03", "Ta 4.05 6.59 21.38", "C 4.09 1.60 21.65", "Ta 5.03 3.63 21.90", "C 5.92 5.62 22.23", "Ta 0.41 0.65 22.50", "C 1.37 2.65 22.83", "Ta 2.38 4.63 23.09", "C 3.21 6.70 23.34", "Ta 3.23 1.74 23.74", "C 4.10 3.72 24.02", "Ta 5.02 5.69 24.25", "C 5.00 0.77 24.58", "Ta 0.47 2.86 24.73", "C 1.35 4.78 25.10", "Ta 2.23 6.75 25.16", "C 2.26 1.87 25.79"]}, "notes_on_the_results": {"doubts": ["In r²SCAN, PBEsol and RPBE the cleaved cell is spin-polarised."]}, "run_times": ["search for the boundary's low forms, on the learned potential NEP89 (in LAMMPS) and the learned potential PET-MAD, 2 runs: 547 to 927 s each on 16 vCPUs (AMD EPYC).", "r²SCAN relaxation of the bulk, in our DFT code (2 atoms): 16 s on 16 vCPUs (AMD EPYC).", "r²SCAN relaxation of one form of the boundary, with single points of it and of the perfect crystal, in our DFT code, 3 runs (84 to 88 atoms): 635 to 899 s each on 16 vCPUs (Intel Xeon).", "r²SCAN relaxation of one form of the boundary, with single points of it and of the perfect crystal, in our DFT code (168 atoms): 850 s on 32 vCPUs (Intel Xeon).", "r²SCAN single points of the bicrystal and the perfect crystal, in our DFT code (88 atoms): 1,101 s on 16 vCPUs (AMD EPYC).", "search for the weakest cut, on the learned potential PET-MAD (88 atoms): 97 s on 16 vCPUs (AMD EPYC).", "r²SCAN relaxation and single point of the cleaved cell, in our DFT code, 2 runs (50 to 88 atoms): 73 to 154 s each on one H100.", "PBEsol relaxation of the bulk, in our DFT code (2 atoms): 16 s on 16 vCPUs (AMD EPYC).", "PBEsol single points of the bicrystal and the perfect crystal, in our DFT code (88 atoms): 33 s on one H100.", "PBEsol single point of the cleaved cell, in our DFT code (88 atoms): 44 s on one H100.", "RPBE relaxation of the bulk, in our DFT code (2 atoms): 18 s on 16 vCPUs (AMD EPYC).", "RPBE single points of the bicrystal and the perfect crystal, in our DFT code (88 atoms): 35 s on one H100.", "RPBE single point of the cleaved cell, in our DFT code (88 atoms): 43 s on one H100.", "r²SCAN single points of the bicrystal and the perfect crystal, in our DFT code, 2 runs (84 to 168 atoms): 49 to 111 s each on one H100.", "search for the perfect crystal's weakest flat cut, on the learned potential PET-MAD (50 atoms): 42 s on 8 vCPUs (AMD EPYC)."]}